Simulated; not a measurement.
{"formula": "Eu3Lu2Sb3O14", "space_group": "R-3m", "property": "magnetic ground state among collinear orders", "method": {"name": "r²SCAN", "program": "dft", "known_error": "On compounds whose moments are Eu's in our tests, it told rightly whether a magnet has a net moment or is an antiferromagnet in 40 of 65, gave a net moment to 25 of the 51 antiferromagnets, and gave moments to all 6 that have no magnetic order. Its competing phases and elements may have used any of our builds. Put on one zero, their energies agreed within 0.13 meV per atom in nine of ten, but about one magnetic run in fifty ended in another state."}, "notes": ["The moments are spins alone, and a site's is that within a sphere whose radius is about 0.4 of its atom's shortest bond.", "A label such as O1 counts that element's sites, in the structure's order.", "The values with spin–orbit coupling rest on a further run, with no atom moved and the spins started along c. All the others leave it out.", "The polarisation is averaged over about 0.1 eV.", "r²SCAN can make the volume of a compound of divalent Eu 5% too small.", "r²SCAN can choose the wrong magnetic order in a metal."], "caution": "Some of these results are doubtful; see the notes after them.", "values": {"magnetic_order": "ferromagnetic", "kind_of_order_is_decided_in_this_method": false, "net_moment_μB_per_formula_unit": 19.9, "magnetisation_T": 0.78, "site_moments_μB": {"Eu": 6.42, "O1": -0.04}, "spin_polarisation_at_fermi_level_percent": 97, "with_spin_orbit": {"sizes_of_spin_moments_μB": {"Eu": 6.4}, "net_spin_moment_μB_per_formula_unit": 19.89}, "without_it_on_the_same_k_points": {"sizes_of_spin_moments_μB": {"Eu": 6.43}, "net_spin_moment_μB_per_formula_unit": 19.96}, "list_of_orders": [{"order": "parallel spins", "energy_meV_per_magnetic_atom": 0}, {"order": "spins opposed in none of the Eu–Eu pairs at 3.73 Å, none at 6.46 Å and all at 6.50 Å", "energy_meV_per_magnetic_atom": 1.4}, {"order": "spins opposed in 1/3 of the Eu–Eu pairs at 3.73 Å, 2/3 at 6.46 Å and 1/3 at 6.50 Å", "energy_meV_per_magnetic_atom": 3.1}, {"order": "spins opposed in 2/3 of the Eu–Eu pairs at 3.73 Å, 2/3 at 6.46 Å and 2/3 at 6.50 Å", "energy_meV_per_magnetic_atom": 4.8}]}, "structure": {"cell": {"a": 7.459, "c": 18.397}, "sites": [["Eu", "9d", 0.5, 0, 0.5], ["Lu", "3a", 0, 0, 0], ["Lu", "3b", 0, 0, 0.5], ["Sb", "9e", 0.5, 0, 0], ["O", "6c", 0, 0, 0.1152], ["O", "18h", 0.137, 0.863, 0.6837], ["O", "18h", 0.1456, 0.8544, 0.4384]], "relaxed_in": "r²SCAN", "starting_structure": "a guess, made by putting other elements into another crystal's structure, and relaxing or resizing it with learned potentials"}, "ground_state": {"method": "r²SCAN", "program": "dft", "energy_above_hull_meV_per_atom": 3}, "notes_on_the_results": {"notes": ["By their coarse meshes of k-points, the list's energies can be several meV off.", "The magnetic order is undecided, since the lowest states are too close to rank with confidence. One of them has opposed spins and no net moment, and the values are for another.", "This is the lowest state found from seven collinear starts. The list's distances and energies, per Eu, are from rougher runs with fewer k-points, on the structure relaxed from parallel spins. With the full k-points, and relaxed only where that promised a gain, the best other state lies 1.4 meV per Eu higher. The list leaves out further states, from +5.6 up.", "r²SCAN puts europium's filled 4f states too high, which often closes a gap, and then makes its magnetic order and spin polarisation unreliable. In that functional the crystal's electrons nearly fill whole bands, so the real one may well be a semiconductor."]}}